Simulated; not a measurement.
{"reaction": "Al(CH3CH(CH3)O)(CH3)2 + CH3SH → Al(CH3S)(CH3)2 + CH3CH(CH3)OH", "what": "Protolysis in the gas: the CH3S of CH3SH takes the place of CH3CH(CH3)O on Al, and that leaves with its H.", "abbreviations": {"CH3CH(CH3)O": "isopropoxide"}, "about": "One reaction of two uncharged molecules in the gas. The first is a precursor for atomic layer or chemical vapour deposition, a fragment of one or the product of its earlier exchanges, and the other a co-reactant, etchant, by-product or radical that it may meet. Such reactions run where doses overlap, and are only analogues of those on a surface. The reaction was listed by rule, so the same pair may react faster in another way, and its molecules may never have been made. Each is taken as a monomer, though some, such as BH3 and many of Al's, dimerise. Formulas show which atoms are joined, and no multiple bonds.", "method": {"program": "PySCF 2.15.1, in Gaussian basis sets with density fitting. Elements beyond Kr have scalar-relativistic core potentials, and lighter ones no relativity.", "search": "The learned potential OrbMol-v2 searched each molecule's shapes, conformers and spins. It sought the path from random guesses with the bonds half made, and by drawing the free molecules together, and followed each saddle down on both sides. Isomers of one complex are taken to interconvert freely.", "structures": "The lowest few forms of each molecule and the lowest path's saddles were relaxed in ωB97X-D3(BJ), in def2-TZVP with def2-SVP on C and H. So were that path's intermediates, and the reactants' complex and the deepest one where the potential binds them by over 34 kJ/mol, in one whole spin. That functional also gave the harmonic vibrations (by finite differences), the dipoles, the Mayer bond orders and the Hirshfeld charges, whose free atoms are spherical, spin-restricted Hartree–Fock ones.", "energies": "Single points on those structures in def2-TZVPD, with no counterpoise correction. ωB97M-V is the main method, and each molecule has the spin that is lowest in it. Open shells are unrestricted, and so is a singlet saddle, pair's complex or molecule with a partly filled d shell, where ωB97X-D3(BJ) finds that lower. Those states were tested for stability only in that functional, from which the others start. The d⁰ molecules of Cr, Ru and Os were tested too, unless a doubt says otherwise, but are taken as open shells only where all four functionals prefer that by 8 kJ/mol or more, since exact exchange favours it. Other singlet molecules are restricted and untested. r²SCAN has no exact exchange, and usually puts barriers too low. Spin–orbit coupling is left out, but for the levels of free O, OH and halogen atoms, which are from separate first-order PBE0 runs in our DFT code.", "CCSD(T)": "On restricted Hartree–Fock orbitals with a frozen core, in def2-TZVPP, plus MP2's change on going to def2-QZVPP. It isn't extrapolated to a complete basis. Transition metals' outer s and p shells, and the d shells of Ga to Br and In to I, are correlated in these valence bases with no counterpoise correction, which overbinds their saddles and complexes (by up to 26 kJ/mol, or 39%, in a few tests in MP2).", "thermal_terms": "Ideal gases at 1 bar, of rigid rotors with unscaled harmonic vibrations, each in one conformer. The entropy of modes under about 100 cm⁻¹ is damped by Grimme's formula. All the methods share these terms.", "rates": "Transition-state theory from the free reactants over each saddle, with Eckart's tunnelling. That is in series with their meeting, as hard spheres 5 Å across, and with the products' parting, by detailed balance with such a meeting (or for a single product, with its falling apart at kT/h). They're forward rates, in the limit of high pressure, with any complex in a steady state. An error of 10 kJ/mol changes one eightfold at 300 °C. The shared entropies' error can be tenfold too, and isn't in the spread."}, "known_errors": ["Against measurements on small molecules, ωB97M-V missed three of our five marks. Its reaction enthalpies are off by 7 kJ/mol on average (8%) in 27 cases with no transition metal, which passed, and by 20 (24%) in 14 with one, which missed. Its 16 rates of abstraction are off threefold on average, which passed. Its 12 other rates are off twentyfold, and their changes between like cases by 106%, which missed. The worst are its only two of transition metals: Ti(NMe2)4 with NH3 is ten million times too slow, for no known reason, and Fe(CO)4 with H2, which changes spin, 20,000 times too fast. Its 20 activation energies are off by 7 kJ/mol (42%), which missed. In that order CCSD(T), which lacks that Ti case, is off by 6%, 16%, elevenfold, eightfold and 21%. Four more cases have no calculated rate. Nearly all the rates are of silanes and germanes, and none is of Mo, W, Ru, Rh or Ir, nor of an exchange between centres, a silylation, an addition to an oxo or a transfer of O.", "In 47 random cases with a rate, most of them small, a separate search from other random starts gave one over ten times higher in 1 (2%), by 300,000 times, and over ten times lower in 2.", "DFT refines only the potential's lowest saddle for a stage, unless that fails. "], "molecules": {"Al(CH3CH(CH3)O)(CH3)2": {"spin": "singlet", "reacting_bonds": ["Al–O 1.70 Å, order 1.14"], "charges_e": ["Al +0.61"], "dipole_D": 0.99, "symmetry_number": 1}, "CH3SH": {"spin": "singlet", "reacting_bonds": ["H–S 1.34 Å, order 0.98"], "dipole_D": 1.59, "symmetry_number": 1}, "Al(CH3S)(CH3)2": {"spin": "singlet", "reacting_bonds": ["Al–S 2.18 Å, order 1.20"], "charges_e": ["Al +0.52"], "dipole_D": 1.82, "symmetry_number": 1}, "CH3CH(CH3)OH": {"spin": "singlet", "reacting_bonds": ["H–O 0.96 Å, order 0.98"], "dipole_D": 1.7, "symmetry_number": 1}}, "reaction_enthalpy_at_298_K_kJ_mol": {"ωB97M-V": 35.3, "PW6B95-D3(BJ)": 31.6, "PBE0-D3(BJ)": 25.4, "r²SCAN-D4": 32.7, "CCSD(T)": 33.9, "range": "9.9 kJ/mol, 31% of their mean size", "signs": "agree"}, "of_which_zero_point_kJ_mol": 7.2, "reaction_entropy_at_298_K_J_mol_K": 1.8, "ωB97M-V_reaction_free_energy_at_1_bar_kJ_mol": {"100 °C": 34.4, "200 °C": 33.7, "300 °C": 33.0, "400 °C": 32.2}, "paths": [{"whole_spin": "singlet", "tries": 176, "path": "The lowest found. A lower one may exist.", "stages": [{"saddle_between": "the reactants' complex and the products' complex, by descents on the potential, whose saddle is like this one", "imaginary_mode_cm-1": "979i", "enthalpy_over_the_free_reactants_at_298_K_kJ_mol": {"ωB97M-V": -19.7, "PW6B95-D3(BJ)": -23.4, "PBE0-D3(BJ)": -37.6, "r²SCAN-D4": -39.5, "range": "19.8 kJ/mol, 66% of their mean size", "signs": "agree"}, "of_which_zero_point_kJ_mol": -0.7, "entropy_at_298_K_J_mol_K": -187.6, "parting": ["Al–O 1.84 Å, order 0.73", "H–S 1.55 Å, order 0.61"], "forming": ["Al–S 2.41 Å, order 0.63", "H–O 1.35 Å, order 0.27"], "charge_on_the_first_reactants_atoms_e": -0.1, "structure_Å": "Al 0.00 0.00 0.00; C 0.19 1.08 -1.62; H 0.05 0.50 -2.54; H -0.56 1.89 -1.63; H 1.18 1.56 -1.67; C 0.10 0.74 1.81; H 0.10 -0.04 2.58; H 1.02 1.34 1.94; H -0.75 1.42 2.03; C -3.37 -0.34 0.46; H -2.88 0.63 0.67; H -3.69 -0.33 -0.60; H -4.26 -0.42 1.10; C -2.41 -1.49 0.71; H -2.08 -1.46 1.77; C -3.04 -2.85 0.42; H -2.31 -3.66 0.61; H -3.91 -3.02 1.07; H -3.36 -2.90 -0.63; O -1.26 -1.33 -0.12; C 1.57 -2.18 -1.87; H 2.31 -1.47 -2.25; H 1.92 -3.20 -2.07; H 0.61 -2.01 -2.37; S 1.40 -1.95 -0.08; H -0.14 -2.08 -0.01"}], "lowest_complexes_found": [{"what": "the products' complex", "enthalpy_over_the_free_reactants_at_298_K_kJ_mol": {"ωB97M-V": -57.2, "PW6B95-D3(BJ)": -58.2, "PBE0-D3(BJ)": -64.9, "r²SCAN-D4": -59.8, "range": "7.7 kJ/mol, 13% of their mean size", "signs": "agree"}, "entropy_at_298_K_J_mol_K": -182.1, "parting": ["Al–O 1.99 Å, order 0.47", "H–S 2.57 Å, order 0.07"], "forming": ["Al–S 2.24 Å, order 1.01", "H–O 0.97 Å, order 0.89"], "charge_on_the_first_reactants_atoms_e": 0.05}, {"what": "the reactants' complex", "enthalpy_over_the_free_reactants_at_298_K_kJ_mol": {"ωB97M-V": -56.0, "PW6B95-D3(BJ)": -57.8, "PBE0-D3(BJ)": -61.4, "r²SCAN-D4": -60.3, "range": "5.4 kJ/mol, 9% of their mean size", "signs": "agree"}, "entropy_at_298_K_J_mol_K": -179.6, "parting": ["Al–O 1.73 Å, order 1.02", "H–S 1.34 Å, order 0.94"], "forming": ["Al–S 2.52 Å, order 0.43", "H–O 3.18 Å, order 0.00"], "charge_on_the_first_reactants_atoms_e": -0.28}]}], "rates": {"°C": [100, 200, 300, 400], "log10_rate_constant_cm3_per_molecule_and_s": {"ωB97M-V": [-14.3, -13.9, -14.1, -14.2], "PW6B95-D3(BJ)": [-13.8, -13.5, -13.8, -13.9], "PBE0-D3(BJ)": [-12.9, -12.3, -12.5, -12.9], "r²SCAN-D4": [-13.9, -12.9, -12.5, -12.7], "range": [1.4, 1.6, 1.6, 1.5]}, "ωB97M-V_log10_chance_per_collision": [-4.9, -4.6, -4.8, -4.9], "ωB97M-V_limited_at_300_°C_by": "a saddle", "ωB97M-V_tunnelling_factor_at_the_highest_saddle": [1.0, 1.0, 1.0, 1.0]}, "doubts": ["Some of these results are doubtful; see the notes after them."], "notes_on_the_results": {"doubts": ["Its highest saddle lies below the free reactants in electronic energy, where transition-state theory overstates the rate. No barrier was sought on the way into the complex before it."]}, "run_times": ["search over shapes, conformers and spins, with the learned potential OrbMol-v2, 4 runs (6 to 20 atoms): 18 to 70 s each on 4 vCPUs (AMD EPYC, Intel Xeon).", "ωB97X-D3(BJ) relaxations and vibrations, and single points in four functionals, in PySCF, 2 runs (14 to 20 atoms): 360 to 726 s each on 8 vCPUs (AMD EPYC).", "ωB97X-D3(BJ) relaxations and vibrations, and single points in four functionals, in PySCF, 2 runs (6 to 12 atoms): 39 to 201 s each on 4 vCPUs (AMD EPYC).", "search for a reaction's path, with the learned potential OrbMol-v2, 2 runs (26 atoms): 557 to 1,243 s each on 16 vCPUs (AMD EPYC, Intel Xeon).", "ωB97X-D3(BJ) saddle search and vibrations, and single points in four functionals, in PySCF (26 atoms): 2,321 s on 8 vCPUs (AMD EPYC).", "ωB97X-D3(BJ) relaxation of a complex, its vibrations, and single points in four functionals, in PySCF, 2 runs (26 atoms): 1,663 to 2,300 s each on 8 vCPUs (AMD EPYC, Intel Xeon).", "CCSD(T) in a triple-zeta basis, and MP2 in that and a quadruple-zeta one, in PySCF (20 atoms): 2,099 s on 16 vCPUs (Intel Xeon).", "CCSD(T) in a triple-zeta basis, and MP2 in that and a quadruple-zeta one, in PySCF (6 atoms): 28 s on 4 vCPUs (AMD EPYC).", "CCSD(T) in a triple-zeta basis, and MP2 in that and a quadruple-zeta one, in PySCF, 2 runs (12 to 14 atoms): 253 to 443 s each on 8 vCPUs (AMD EPYC, Intel Xeon)."]}